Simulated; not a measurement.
{"formula": "Na3Eu3AlP4", "space_group": "P6_3mc", "property": "magnetic ground state among collinear orders", "method": {"name": "r²SCAN", "program": "dft", "known_error": "On compounds whose moments are Eu's in our tests, it told rightly whether a magnet has a net moment or is an antiferromagnet in 40 of 65, gave a net moment to 25 of the 51 antiferromagnets, and gave moments to all 6 that have no magnetic order. Its competing phases and elements may have used any of our builds. Put on one zero, their energies agreed within 0.13 meV per atom in nine of ten, but about one magnetic run in fifty ended in another state."}, "notes": ["The moments are spins alone, and a site's is that within a sphere whose radius is about 0.4 of its atom's shortest bond.", "A label such as P1 counts that element's sites, in the structure's order.", "The polarisation is averaged over about 0.1 eV.", "r²SCAN can make the volume of a compound of divalent Eu 5% too small.", "r²SCAN can choose the wrong magnetic order in a metal."], "caution": "Some of these results are doubtful; see the notes after them.", "values": {"magnetic_order": "ferromagnetic", "kind_of_order_is_decided_in_this_method": true, "net_moment_μB_per_formula_unit": 21.0, "magnetisation_T": 0.91, "site_moments_μB": {"Eu": 6.84, "P1": -0.07, "P2": -0.05}, "spin_polarisation_at_fermi_level_percent": 100, "whole_band_gap_of_the_insulating_spin_eV": 1.51, "list_of_orders": [{"order": "parallel spins", "energy_meV_per_magnetic_atom": 0}, {"order": "spins opposed in 1/3 of the Eu–Eu pairs at 3.67 Å and none at 3.99 Å", "energy_meV_per_magnetic_atom": 10.5}, {"order": "spins opposed in none of the Eu–Eu pairs at 3.67 Å and 2/3 at 3.99 Å", "energy_meV_per_magnetic_atom": 11.4}, {"order": "spins opposed in half of the Eu–Eu pairs at 3.67 Å and none at 3.99 Å", "energy_meV_per_magnetic_atom": 14.4}, {"order": "spins opposed in all of the Eu–Eu pairs at 3.67 Å and none at 3.99 Å", "energy_meV_per_magnetic_atom": 24}]}, "structure": {"cell": {"a": 9.301, "c": 7.18}, "sites": [["Na", "6c", 0.1337, 0.8663, 0], ["Eu", "6c", 0.4762, 0.5238, 0.3297], ["Al", "2b", "1/3", "2/3", 0.7048], ["P", "2b", "1/3", "2/3", 0.0483], ["P", "6c", 0.1917, 0.8083, 0.606]], "relaxed_in": "r²SCAN", "starting_structure": "a guess, made by putting other elements into another crystal's structure, and relaxing or resizing it with learned potentials"}, "ground_state": {"method": "r²SCAN", "program": "dft", "energy_above_hull_meV_per_atom": 0}, "notes_on_the_results": {"notes": ["By their coarse meshes of k-points, the list's energies can be several meV off.", "This is the lowest state found from eight collinear starts. The list's distances and energies, per Eu, are from rougher runs with fewer k-points, on the structure relaxed from parallel spins. With the full k-points, and relaxed only where that promised a gain, the best other state lies 10.5 meV per Eu higher. The list leaves out further states, from +15.2 up.", "It is a half-metal, with its gap in the minority spin. r²SCAN puts europium's filled 4f states too high, which often closes a gap, and then makes its magnetic order and spin polarisation unreliable. In that functional the crystal's electrons nearly fill whole bands, so the real one may well be a semiconductor."]}}